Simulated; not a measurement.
{"reaction": "GeCl4 + CH3SH → GeCl3SCH3 + HCl", "what": "Protolysis in the gas: the CH3S of CH3SH takes the place of Cl on Ge, and that leaves with its H.", "about": "One reaction of two uncharged molecules in the gas. The first is a precursor for atomic layer or chemical vapour deposition, a fragment of one or the product of its earlier exchanges, and the other a co-reactant, etchant, by-product or radical that it may meet. Such reactions run where doses overlap, and are only analogues of those on a surface. The reaction was listed by rule, so the same pair may react faster in another way, and its molecules may never have been made. Each is taken as a monomer, though some, such as BH3 and many of Al's, dimerise. Formulas show which atoms are joined, and no multiple bonds.", "method": {"program": "PySCF 2.15.1, in Gaussian basis sets with density fitting. Elements beyond Kr have scalar-relativistic core potentials, and lighter ones no relativity.", "search": "The learned potential OrbMol-v2 searched each molecule's shapes, conformers and spins. It sought the path from random guesses with the bonds half made, and by drawing the free molecules together, and followed each saddle down on both sides. Isomers of one complex are taken to interconvert freely.", "structures": "The lowest few forms of each molecule and the lowest path's saddles were relaxed in ωB97X-D3(BJ), in def2-TZVP with def2-SVP on C and H. So were that path's intermediates, and the reactants' complex and the deepest one where the potential binds them by over 34 kJ/mol, in one whole spin. That functional also gave the harmonic vibrations (by finite differences), the dipoles, the Mayer bond orders and the Hirshfeld charges, whose free atoms are spherical, spin-restricted Hartree–Fock ones.", "energies": "Single points on those structures in def2-TZVPD, with no counterpoise correction. ωB97M-V is the main method, and each molecule has the spin that is lowest in it. Open shells are unrestricted, and so is a singlet saddle, pair's complex or molecule with a partly filled d shell, where ωB97X-D3(BJ) finds that lower. Those states were tested for stability only in that functional, from which the others start. The d⁰ molecules of Cr, Ru and Os were tested too, unless a doubt says otherwise, but are taken as open shells only where all four functionals prefer that by 8 kJ/mol or more, since exact exchange favours it. Other singlet molecules are restricted and untested. r²SCAN has no exact exchange, and usually puts barriers too low. Spin–orbit coupling is left out, but for the levels of free O, OH and halogen atoms, which are from separate first-order PBE0 runs in our DFT code.", "CCSD(T)": "On restricted Hartree–Fock orbitals with a frozen core, in def2-TZVPP, plus MP2's change on going to def2-QZVPP. It isn't extrapolated to a complete basis. Transition metals' outer s and p shells, and the d shells of Ga to Br and In to I, are correlated in these valence bases with no counterpoise correction, which overbinds their saddles and complexes (by up to 26 kJ/mol, or 39%, in a few tests in MP2).", "thermal_terms": "Ideal gases at 1 bar, of rigid rotors with unscaled harmonic vibrations, each in one conformer. The entropy of modes under about 100 cm⁻¹ is damped by Grimme's formula. All the methods share these terms.", "rates": "Transition-state theory from the free reactants over each saddle, with Eckart's tunnelling. That is in series with their meeting, as hard spheres 5 Å across, and with the products' parting, by detailed balance with such a meeting (or for a single product, with its falling apart at kT/h). They're forward rates, in the limit of high pressure, with any complex in a steady state. An error of 10 kJ/mol changes one eightfold at 300 °C. The shared entropies' error can be tenfold too, and isn't in the spread."}, "known_errors": ["Against measurements on small molecules, ωB97M-V missed three of our five marks. Its reaction enthalpies are off by 7 kJ/mol on average (8%) in 27 cases with no transition metal, which passed, and by 20 (24%) in 14 with one, which missed. Its 16 rates of abstraction are off threefold on average, which passed. Its 12 other rates are off twentyfold, and their changes between like cases by 106%, which missed. The worst are its only two of transition metals: Ti(NMe2)4 with NH3 is ten million times too slow, for no known reason, and Fe(CO)4 with H2, which changes spin, 20,000 times too fast. Its 20 activation energies are off by 7 kJ/mol (42%), which missed. In that order CCSD(T), which lacks that Ti case, is off by 6%, 16%, elevenfold, eightfold and 21%. Four more cases have no calculated rate. Nearly all the rates are of silanes and germanes, and none is of Mo, W, Ru, Rh or Ir, nor of an exchange between centres, a silylation, an addition to an oxo or a transfer of O.", "In 47 random cases with a rate, most of them small, a separate search from other random starts gave one over ten times higher in 1 (2%), by 300,000 times, and over ten times lower in 2.", "DFT refines only the potential's lowest saddle for a stage, unless that fails. "], "molecules": {"GeCl4": {"spin": "singlet", "reacting_bonds": ["Ge–Cl 2.11 Å, order 1.12"], "charges_e": ["Ge +0.42"], "dipole_D": 0.0, "symmetry_number": 12}, "CH3SH": {"spin": "singlet", "reacting_bonds": ["H–S 1.34 Å, order 0.98"], "dipole_D": 1.59, "symmetry_number": 1}, "GeCl3SCH3": {"spin": "singlet", "reacting_bonds": ["Ge–S 2.16 Å, order 1.13"], "charges_e": ["Ge +0.38"], "dipole_D": 2.4, "symmetry_number": 1}, "HCl": {"spin": "singlet", "reacting_bonds": ["H–Cl 1.28 Å, order 0.99"], "dipole_D": 1.26, "symmetry_number": 1}}, "reaction_enthalpy_at_298_K_kJ_mol": {"ωB97M-V": 7.3, "PW6B95-D3(BJ)": 6.0, "PBE0-D3(BJ)": 3.4, "r²SCAN-D4": 5.8, "CCSD(T)": 3.8, "range": "3.9 kJ/mol, of values near zero", "signs": "agree"}, "of_which_zero_point_kJ_mol": -3.4, "reaction_entropy_at_298_K_J_mol_K": -3.5, "ωB97M-V_reaction_free_energy_at_1_bar_kJ_mol": {"100 °C": 9.0, "200 °C": 9.8, "300 °C": 10.5, "400 °C": 11.2}, "paths": [{"whole_spin": "singlet", "tries": 192, "path": "The lowest found. A lower one may exist.", "stages": [{"saddle_between": "the reactants' complex and the products' complex, by descents in DFT", "imaginary_mode_cm-1": "593i", "enthalpy_over_the_free_reactants_at_298_K_kJ_mol": {"ωB97M-V": 98.2, "PW6B95-D3(BJ)": 89.1, "PBE0-D3(BJ)": 75.8, "r²SCAN-D4": 73.4, "CCSD(T)": 103.7, "range": "30.3 kJ/mol, 34% of their mean size", "signs": "agree"}, "of_which_zero_point_kJ_mol": -2.6, "entropy_at_298_K_J_mol_K": -155.0, "parting": ["Ge–Cl 2.62 Å, order 0.50", "H–S 1.49 Å, order 0.63"], "forming": ["Ge–S 2.30 Å, order 0.79", "H–Cl 1.70 Å, order 0.34"], "charge_on_the_first_reactants_atoms_e": -0.31, "structure_Å": "Cl 0.00 0.00 0.00; Ge 1.82 1.86 -0.31; Cl 3.38 3.37 -0.10; Cl 0.40 2.94 -1.44; Cl 2.99 0.34 -1.21; C 2.86 0.71 2.37; H 3.78 1.27 2.13; H 2.82 0.51 3.45; H 2.82 -0.22 1.80; S 1.45 1.76 1.96; H 0.50 0.71 1.46"}]}], "rates": {"°C": [100, 200, 300, 400], "log10_rate_constant_cm3_per_molecule_and_s": {"ωB97M-V": [-28.2, -25.2, -23.3, -21.8], "PW6B95-D3(BJ)": [-27.0, -24.2, -22.4, -21.1], "PBE0-D3(BJ)": [-25.1, -22.8, -21.2, -20.1], "r²SCAN-D4": [-24.8, -22.5, -21.0, -19.9], "CCSD(T)": [-29.0, -25.8, -23.8, -22.3], "range": [4.2, 3.3, 2.8, 2.4]}, "ωB97M-V_log10_chance_per_collision": [-18.8, -15.8, -13.9, -12.5], "ωB97M-V_limited_at_300_°C_by": "a saddle", "ωB97M-V_tunnelling_factor_at_the_highest_saddle": [1.3, 1.2, 1.1, 1.1]}, "run_times": ["search over shapes, conformers and spins, with the learned potential OrbMol-v2, 4 runs (2 to 9 atoms): 10 to 25 s each on 4 vCPUs (AMD EPYC, Intel Xeon).", "ωB97X-D3(BJ) relaxations and vibrations, and single points in four functionals, in PySCF, 2 runs (5 to 9 atoms): 176 to 334 s each on 8 vCPUs (AMD EPYC).", "ωB97X-D3(BJ) relaxations and vibrations, and single points in four functionals, in PySCF, 2 runs (2 to 6 atoms): 8 to 39 s each on 4 vCPUs (AMD EPYC).", "search for a reaction's path, with the learned potential OrbMol-v2, 2 runs (11 atoms): 181 to 250 s each on 16 vCPUs (AMD EPYC, Intel Xeon).", "ωB97X-D3(BJ) saddle search and vibrations, and single points in four functionals, in PySCF (11 atoms): 3,398 s on 8 vCPUs (AMD EPYC).", "CCSD(T) in a triple-zeta basis, and MP2 in that and a quadruple-zeta one, in PySCF, 2 runs (9 to 11 atoms): 830 to 2,801 s each on 16 vCPUs (Intel Xeon).", "CCSD(T) in a triple-zeta basis, and MP2 in that and a quadruple-zeta one, in PySCF (5 atoms): 247 s on 8 vCPUs (AMD EPYC).", "CCSD(T) in a triple-zeta basis, and MP2 in that and a quadruple-zeta one, in PySCF, 2 runs (2 to 6 atoms): 4 to 28 s each on 4 vCPUs (AMD EPYC)."]}